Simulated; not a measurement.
{"material": "R-3m MoB₂(01-12) on I4₁/amd LuVO₄(100)", "family": "metals on semiconductors and insulators", "design": {"substrate": "LuVO4", "film": "MoB2", "fit": 1}, "method": "One abrupt interface between two stoichiometric slabs in vacuum, at 0 K, with the film strained to the substrate. Indices are on the axes of each space group's standard setting. Each crystal was relaxed beforehand in r²SCAN+rVV10 in VASP. The learned potential PET-MAD ranked its faces and endings, and with D3 chose the arrangement, and but for magnetic metals and some other magnets set the film's thinning and inner displacements and each slab's far face, which DFT holds as they are. r²SCAN+rVV10 in our DFT code (PAW, 480 eV, dipole correction) relaxed up to 6 Å on each side of the interface, and the same atoms of each slab alone, for up to three pairs of endings. The values are those of the pair with the highest work of separation less the cost of its two cuts, which is the potential's less what the bare slabs gain in DFT. Band edges are those of the unstrained bulk crystals in HSE06, plus any spin–orbit shift from r²SCAN in VASP, lined up by the atoms' potentials in each slab's middle, and followed to the interface along any field there.", "check_against_measurements": {"summary": "The barriers were compared with published measurements on 249 pairs, whatever face was measured and with a pair's two barriers related by its measured gap, and were 0.45 eV off for electrons and 0.53 for holes (root mean square), with the largest misses on wide gaps. Their differences between two substrates under one metal beat predicting none, though for electrons only narrowly without the gaps of over 5 eV, but those between two metals on one substrate didn't: they were 0.44 eV off against 0.38, though 70% of those measured at 0.2 eV or more had the right sign. The works were compared with those of 62 pairs, mostly from liquid drops on ceramics or glass and then raised by 28% (the median by which the solid metals' calculated surface energies exceed their liquids' measured surface tensions), and were 0.76 J/m² too high on average, most of all on nitrides, SiC and diamond, and their differences were worse than predicting none (1.04 against 0.54 J/m²). The dipole is unchecked. Where two metals' barriers were calculated to differ by 0.65 eV or more, the measured difference was typically a third of that, so a ranking of metals is the calculation's, and may not hold in real contacts. The 25 electron barriers that were calculated at 0.6 eV or less, with 1.5 eV or more for holes, were 0.5 eV too low on average. About a fifth of the library was added after this comparison: most of its magnets, ordered alloys and semimetals, every crystal of over 24 atoms, and those with Pr, Nd or a noble gas. Eleven electron barriers with those metals, seven of them Cr's, were then 0.77 eV off, or 0.43 without Cr on BN, which was 2.2 eV too low. Three more were stopped unfinished.", "properties": {"electron barrier": {"bar": "missed, with an error in a change of substrate of 0.63 eV, against a bar of 0.40 and 1.31 for predicting no change", "least_change_taken_as_resolved": "0.65 eV"}, "hole barrier": {"bar": "missed, with an error in a change of substrate of 0.80 eV, against a bar of 0.40 and 1.71 for predicting no change", "least_change_taken_as_resolved": "0.8 eV"}}, "failed": {"a barrier's change between two metals on one substrate": "an error of 0.44 eV, against a bar of 0.40 and 0.38 for predicting no change", "work of separation": "an error in a change of 1.04 J/m², against a bar of 0.45 and 0.54 for predicting no change"}}, "known_limit": "Against measurements of liquid metals on crystals with a gap, this method's works of separation did worse than predicting no change. They are those of ideal, clean faces, and can be many times the measured ones, above all on diamond, SiC and nitrides. Where our DFT code holds a lanthanide's 4f shell in the core, it uses pslibrary's PAW files with an added f projector. That projector was set by agreement with VASP, so a repeat in VASP isn't wholly independent.", "warnings": ["The 4f electrons of Lu are held in the core, as for a trivalent atom, by pslibrary's PAW files with an added f projector that was set by agreement with VASP.", "Nothing tests how far the two crystals would react in time, or whether this interface could be grown. Other faces, endings or oxygen contents can give very different values."], "caution": "Some of these results are doubtful; see the notes after them.", "substrate": {"formula": "LuVO4", "space_group": "I4_1/amd", "lattice_lengths_A": [6.945, 6.945, 6.195], "face": "(100)", "cells_in_the_ending": 1, "outer_planes_before_relaxing": "O₂, Lu₂V₂O₄ at 1.3 Å, O₂ at 2.6 Å", "on_the_relaxed_bare_face": "each element's outermost atom lies at a depth of 0.0 Å for O, 1.2 Å for V and 1.3 Å for Lu", "hse06_gap_eV": 4.42, "r2scan_rvv10_gap_without_spin_orbit_coupling_eV": 3.26, "spin_orbit_coupling_included": true, "bare_ionisation_energy_eV": 8.71, "bare_electron_affinity_eV": 4.29}, "film": {"formula": "MoB2", "space_group": "R-3m", "lattice_lengths_A": [3.009, 3.009, 20.905], "face": "(01-12)", "cells_in_the_ending": 1, "outer_planes_before_relaxing": "Mo, B₂ at 0.5 Å, B₂ at 1.3 Å, Mo at 1.8 Å", "on_the_relaxed_bare_face": "each element's outermost atom lies at a depth of 0.0 Å for Mo and 0.2 Å for B", "note": "The lattice lengths are the unstrained crystal's, and the bare levels the strained film's.", "bare_work_function_eV": 4.17}, "fit": "2 cells of MoB₂(01-12) on 1 of LuVO₄(100), with [2-1-10] along [001], in 43.0 Å² and 132 atoms; the film is strained by +2.9% and −3.3% in the plane and +0.4% along its normal", "values": {"electron_barrier_eV": 0.47, "hole_barrier_eV": 3.95, "work_of_separation_J_per_m2": 1.76, "shortest_distance_across_A": 1.44, "interface_dipole_eV": -0.59}, "standard_errors": {"electron_barrier_eV": 0.2, "hole_barrier_eV": 0.2, "interface_dipole_eV": 0.2}, "definitions": {"electron_barrier_eV": "The substrate's conduction edge less the Fermi level.", "hole_barrier_eV": "The Fermi level less the substrate's valence edge.", "work_of_separation_J_per_m2": "The energy to part the interface into two relaxed slabs, with the film still strained.", "shortest_distance_across_A": "The shortest distance between an atom of the substrate and one of the film.", "interface_dipole_eV": "How far joining raises the film's levels against the substrate's, from where a common vacuum level puts them.", "standard_errors": "Rough allowances for tied endings, a field in a slab, charge in r²SCAN's bands or a semimetal's gap on the k-mesh. They aren't statistical, and leave out the method's own error."}, "search": ["the learned potential PET-MAD, with D3's dispersion, relaxed 32 placings, and has a work of separation of 1.60 J/m² for this one", "LuVO₄ ends, before relaxing and in one cell of its face, in O₂, Lu₂V₂O₄ at 1.3 Å, O₂ at 2.6 Å", "MoB₂ ends, before relaxing and in one cell of its face, in Mo, B₂ at 0.5 Å, B₂ at 1.3 Å, Mo at 1.8 Å"], "other_endings": [], "bonding": "shortest distance across 1.44 Å (B–O, the film's atom first); contacts within 1.17 times their covalent radii and 0.7 Å of both atoms' shortest: B–O 4.6 per nm² at 1.44–1.48 Å, Mo–O 4.6 per nm² at 2.11–2.20 Å, B–Lu 2.3 per nm² at 2.99 Å", "structure": {"cell_A": [[6.195, 0.0, 0.0], [0.0, 6.945, 0.0], [0.0, 0.0, 46.08]], "symbols": "O O Lu Lu V V O O O O O O O O Lu Lu V V O O O O O O O O Lu Lu V V O O O O O O O O Lu Lu V V O O O O O O O O Lu Lu V V O O O O O O O O Lu Lu V V O O O O O O Mo B B B B Mo Mo B B B B Mo Mo B B B B Mo Mo B B B B Mo Mo B B B B Mo Mo B B B B Mo Mo B B B B Mo Mo B B B B Mo Mo B B B B Mo Mo B B B B Mo", "substrate_atoms": 72, "positions_from_the_learned_potential_A": [[5.01, 3.47, 6.67], [5.84, 0.0, 6.67], [1.53, 6.94, 8.0], [3.13, 3.47, 8.0], [6.17, 3.47, 7.84], [4.67, 6.94, 7.84], [1.12, 2.18, 7.8], [3.53, 1.29, 7.8], [1.13, 4.76, 7.8], [3.53, 5.65, 7.8], [5.71, 6.94, 9.23], [5.14, 3.47, 9.23], [2.0, 6.94, 10.13], [2.66, 3.47, 10.12], [4.67, 3.47, 11.4], [6.18, 0.0, 11.41], [3.09, 6.94, 11.44], [1.56, 3.47, 11.43], [4.17, 5.64, 11.44], [0.47, 4.78, 11.44], [4.18, 1.3, 11.44], [0.48, 2.17, 11.43], [2.64, 3.47, 12.74], [2.0, 0.0, 12.74], [5.1, 3.47, 13.6], [5.74, 6.95, 13.6], [1.55, 0.0, 14.91], [3.1, 3.47, 14.91], [0.0, 3.47, 14.91], [4.65, 0.0, 14.91], [1.1, 2.16, 14.91], [3.55, 1.31, 14.91], [1.1, 4.78, 14.91], [3.55, 5.64, 14.91], [5.74, 0.0, 16.22], [5.1, 3.47, 16.22], [2.0, 0.0, 17.07], [2.64, 3.47, 17.07], [4.65, 3.47, 18.38], [0.0, 0.0, 18.38], [3.1, 0.0, 18.38], [1.55, 3.47, 18.38], [4.19, 5.64, 18.38], [0.45, 4.78, 18.38], [4.19, 1.31, 18.38], [0.45, 2.16, 18.38], [2.64, 3.47, 19.69], [2.0, 0.0, 19.69], [5.1, 3.47, 20.54], [5.74, 6.95, 20.54], [1.59, 0.02, 21.9], [3.1, 3.47, 21.81], [0.01, 3.47, 21.84], [4.66, 0.01, 21.84], [1.11, 2.18, 21.83], [3.55, 1.3, 21.85], [1.08, 4.79, 21.9], [3.58, 5.64, 21.95], [5.8, 0.09, 23.12], [5.12, 3.39, 23.16], [1.98, 0.19, 24.32], [2.68, 3.42, 24.04], [4.67, 3.62, 25.26], [6.04, 0.06, 25.22], [2.98, 0.04, 25.74], [1.57, 3.56, 25.33], [4.19, 5.79, 25.4], [0.39, 4.79, 25.15], [4.18, 1.45, 25.66], [0.55, 2.17, 25.62], [2.79, 3.99, 26.57], [1.34, 6.65, 26.82], [5.72, 0.63, 39.41], [1.08, 5.98, 39.11], [5.72, 2.7, 38.65], [1.07, 1.99, 38.4], [5.72, 5.62, 38.45], [1.08, 4.11, 37.73], [1.08, 0.09, 37.02], [5.72, 5.4, 36.58], [1.08, 2.18, 36.42], [5.72, 1.37, 35.78], [1.08, 5.16, 35.72], [5.72, 3.5, 35.25], [5.72, 6.42, 34.49], [1.08, 4.77, 34.01], [5.72, 1.59, 33.93], [4.17, 0.76, 33.25], [5.72, 4.52, 33.18], [1.08, 2.88, 32.7], [4.18, 5.8, 31.95], [5.72, 4.14, 31.47], [1.08, 0.98, 31.42], [5.73, 0.15, 30.74], [4.17, 3.88, 30.62], [5.73, 2.26, 30.17], [5.71, 5.18, 29.46], [1.07, 3.66, 28.79], [5.73, 0.36, 28.86], [4.15, 6.56, 28.47], [5.7, 3.32, 28.11], [1.03, 1.68, 27.72], [2.62, 0.63, 39.41], [4.17, 5.98, 39.11], [2.62, 2.7, 38.65], [4.17, 1.99, 38.4], [2.62, 5.62, 38.45], [4.18, 4.11, 37.73], [4.17, 0.09, 37.02], [2.62, 5.4, 36.58], [4.17, 2.18, 36.42], [2.62, 1.37, 35.78], [4.17, 5.16, 35.72], [2.63, 3.5, 35.25], [2.62, 6.42, 34.49], [4.17, 4.77, 34.01], [2.63, 1.59, 33.93], [1.08, 0.76, 33.25], [2.62, 4.52, 33.18], [4.17, 2.88, 32.7], [1.07, 5.8, 31.95], [2.62, 4.14, 31.48], [4.17, 0.98, 31.41], [2.62, 0.16, 30.78], [1.08, 3.89, 30.61], [2.61, 2.26, 30.19], [2.64, 5.19, 29.5], [4.16, 3.58, 28.85], [2.61, 0.39, 28.97], [1.14, 6.49, 28.27], [2.61, 3.49, 27.93], [4.15, 1.6, 27.77]], "relaxed_positions_A": [[5.01, 3.47, 6.67], [5.84, 0.0, 6.67], [1.53, 6.94, 8.0], [3.13, 3.47, 8.0], [6.17, 3.47, 7.84], [4.67, 6.94, 7.84], [1.12, 2.18, 7.8], [3.53, 1.29, 7.8], [1.13, 4.76, 7.8], [3.53, 5.65, 7.8], [5.71, 6.94, 9.23], [5.14, 3.47, 9.23], [2.0, 6.94, 10.13], [2.66, 3.47, 10.12], [4.67, 3.47, 11.4], [6.18, 0.0, 11.41], [3.09, 6.94, 11.44], [1.56, 3.47, 11.43], [4.17, 5.64, 11.44], [0.47, 4.78, 11.44], [4.18, 1.3, 11.44], [0.48, 2.17, 11.43], [2.64, 3.47, 12.74], [2.0, 0.0, 12.74], [5.1, 3.47, 13.6], [5.74, 6.95, 13.6], [1.55, 0.0, 14.91], [3.1, 3.47, 14.91], [0.0, 3.47, 14.91], [4.65, 0.0, 14.91], [1.1, 2.16, 14.91], [3.55, 1.31, 14.91], [1.1, 4.78, 14.91], [3.55, 5.64, 14.91], [5.74, 0.0, 16.22], [5.1, 3.47, 16.22], [2.0, 0.0, 17.07], [2.64, 3.47, 17.07], [4.65, 3.47, 18.38], [0.0, 0.0, 18.38], [3.1, 0.0, 18.38], [1.55, 3.47, 18.38], [4.19, 5.64, 18.38], [0.45, 4.78, 18.38], [4.19, 1.31, 18.38], [0.45, 2.16, 18.38], [2.64, 3.47, 19.69], [2.0, 0.0, 19.69], [5.1, 3.47, 20.54], [5.74, 6.95, 20.54], [1.59, 0.01, 21.93], [3.1, 3.46, 21.85], [0.02, 3.47, 21.83], [4.65, 0.0, 21.83], [1.12, 2.17, 21.81], [3.53, 1.29, 21.84], [1.1, 4.79, 21.89], [3.56, 5.63, 21.92], [5.79, 0.09, 23.1], [5.1, 3.4, 23.12], [1.95, 0.12, 24.24], [2.69, 3.31, 24.03], [4.67, 3.6, 25.22], [6.08, -0.03, 25.19], [3.02, 0.01, 25.63], [1.57, 3.46, 25.32], [4.22, 5.78, 25.21], [0.39, 4.71, 25.13], [4.19, 1.39, 25.62], [0.45, 2.11, 25.51], [2.83, 4.08, 26.47], [1.39, 6.66, 26.74], [5.73, 0.67, 39.36], [1.09, 6.03, 39.06], [5.73, 2.74, 38.6], [1.09, 2.03, 38.35], [5.73, 5.67, 38.39], [1.09, 4.15, 37.67], [1.09, 0.13, 36.97], [5.73, 5.45, 36.53], [1.09, 2.23, 36.37], [5.73, 1.42, 35.73], [1.09, 5.21, 35.67], [5.74, 3.55, 35.19], [5.73, 6.46, 34.43], [1.09, 4.82, 33.96], [5.73, 1.63, 33.88], [4.19, 0.81, 33.2], [5.73, 4.57, 33.13], [1.09, 2.92, 32.65], [4.19, 5.84, 31.9], [5.74, 4.16, 31.42], [1.09, 1.01, 31.35], [5.74, 0.2, 30.67], [4.19, 3.92, 30.56], [5.76, 2.3, 30.07], [5.74, 5.2, 29.39], [1.09, 3.69, 28.66], [5.74, 0.37, 28.76], [4.15, 6.56, 28.36], [5.72, 3.34, 28.01], [1.06, 1.71, 27.59], [2.64, 0.67, 39.36], [4.18, 6.03, 39.06], [2.64, 2.74, 38.6], [4.18, 2.03, 38.35], [2.64, 5.67, 38.39], [4.19, 4.15, 37.67], [4.19, 0.13, 36.97], [2.64, 5.45, 36.53], [4.19, 2.23, 36.37], [2.64, 1.42, 35.73], [4.19, 5.21, 35.67], [2.64, 3.55, 35.19], [2.64, 6.46, 34.43], [4.19, 4.82, 33.96], [2.64, 1.63, 33.88], [1.09, 0.81, 33.2], [2.64, 4.57, 33.13], [4.19, 2.92, 32.65], [1.08, 5.84, 31.89], [2.64, 4.16, 31.43], [4.19, 1.01, 31.34], [2.63, 0.2, 30.72], [1.09, 3.93, 30.54], [2.62, 2.28, 30.13], [2.64, 5.18, 29.45], [4.17, 3.6, 28.76], [2.62, 0.4, 28.9], [1.17, 6.51, 28.19], [2.64, 3.54, 27.79], [4.16, 1.62, 27.71]], "largest_force_eV_per_A": 0.07}, "notes_on_the_results": {"warnings": ["The Fermi level has reached r²SCAN's own conduction band, whose carriers hold it back, so the barriers are less sure. The edges are read just behind the relaxed atoms."]}, "run_times": ["structure search with the learned potential PET-MAD and D3 (132 atoms): 253 s on 16 vCPUs (AMD EPYC).", "r²SCAN+rVV10 potentials and edges of a bulk crystal in our DFT code (12 atoms): 6 s on 16 vCPUs (AMD EPYC).", "HSE06 band edges of a bulk crystal in our DFT code (12 atoms): 53 s on 16 vCPUs (AMD EPYC).", "r²SCAN+rVV10 relaxation of a slab in our DFT code, 2 runs (72 to 132 atoms): 236 to 2,462 s each on 16 vCPUs (AMD EPYC).", "r²SCAN+rVV10 single point of a slab in our DFT code, 2 runs (72 to 132 atoms): 530 to 2,035 s each on 16 vCPUs (AMD EPYC, Intel Xeon).", "r²SCAN+rVV10 relaxation of a slab in our DFT code (60 atoms): 51 s on 16 vCPUs (AMD EPYC).", "r²SCAN+rVV10 single point of a slab in our DFT code (60 atoms): 28 s on 16 vCPUs (AMD EPYC)."]}